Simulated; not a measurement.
{"material": "I4/mmm Ba₄As₂O(001) on Aea2 Si₂CN₄(100)", "family": "junctions of semiconductors and insulators", "design": {"substrate": "Si2CN4", "film": "Ba4As2O", "fit": 1}, "method": "One abrupt interface between two stoichiometric slabs in vacuum, at 0 K, with the film strained to the substrate. Indices are on the axes of each space group's standard setting. Each crystal was relaxed beforehand in r²SCAN+rVV10 in VASP. The learned potential PET-MAD ranked its faces and endings, and with D3 chose the arrangement, and but for magnetic metals and some other magnets set the film's thinning and inner displacements and each slab's far face, which DFT holds as they are. r²SCAN+rVV10 in our DFT code (PAW, 480 eV, dipole correction) relaxed up to 6 Å on each side of the interface, and the same atoms of each slab alone, for up to three pairs of endings. The values are those of the pair with the highest work of separation less the cost of its two cuts, which is the potential's less what the bare slabs gain in DFT. Band edges are those of the unstrained bulk crystals in HSE06, plus any spin–orbit shift from r²SCAN in VASP, lined up by the atoms' potentials in each slab's middle, and followed to the interface along any field there.", "check_against_measurements": {"summary": "The valence offsets were compared with published measurements on 103 pairs, whatever face was measured, and the conduction offsets on 40, many of them derived from measured gaps. They were 0.91 and 0.93 eV off (root mean square). Half of the valence offsets were within 0.38 eV, but 19 missed by over 1 eV, and the worst by 3.9 eV. Sorted afterwards, those with a face that is said to be made neutral by a partly filled plane, or with a warning of a field, did no better than predicting no change, and those with a gap of over 6 eV were about 1.2 eV off. The work and the dipole are unchecked. About a fifth of the library was added after this comparison: most of its magnets, ordered alloys and semimetals, every crystal of over 24 atoms, and those with Pr, Nd or a noble gas.", "properties": {"valence offset": {"bar": "missed, with a mean error in a change of 0.92 eV, against a bar of 0.35 and 1.76 for predicting no change", "least_change_taken_as_resolved": "0.95 eV"}, "conduction offset": {"bar": "missed, with a mean error in a change of 0.70 eV, against a bar of 0.35 and 1.42 for predicting no change", "least_change_taken_as_resolved": "0.95 eV"}}}, "known_limit": "Our DFT code often warns that a k-mesh, which is shifted off Γ, lacks the crystal's symmetry. For 107 bulk crystals with that warning, the HSE06 gaps were within 0.1 eV of VASP's. Its effect on the slabs is untested.", "warnings": ["Nothing tests how far the two crystals would react in time, or whether this interface could be grown. Other faces, endings or oxygen contents can give very different values."], "caution": "Some of these results are doubtful; see the notes after them.", "substrate": {"formula": "Si2CN4", "space_group": "Aea2", "lattice_lengths_A": [5.447, 13.937, 4.835], "face": "(100)", "cells_in_the_ending": 1, "outer_planes_before_relaxing": "SiN, CN₂ at 0.7 Å, SiN at 1.3 Å, SiN at 2.8 Å", "on_the_relaxed_bare_face": "each element's outermost atom lies at a depth of 0.0 Å for N, 0.4 Å for C and 0.5 Å for Si", "hse06_gap_eV": 5.77, "r2scan_rvv10_gap_without_spin_orbit_coupling_eV": 4.9, "spin_orbit_coupling_included": false, "bare_ionisation_energy_eV": 7.69, "bare_electron_affinity_eV": 1.92}, "film": {"formula": "Ba4As2O", "space_group": "I4/mmm", "lattice_lengths_A": [5.136, 5.136, 17.242], "face": "(001)", "cells_in_the_ending": 1, "outer_planes_before_relaxing": "Ba, As at 0.7 Å", "on_the_relaxed_bare_face": "each element's outermost atom lies at a depth of 0.0 Å for Ba, 0.7 Å for As and 2.6 Å for O", "note": "The lattice lengths are the unstrained crystal's, and the bare levels the strained film's.", "hse06_gap_eV": 1.13, "r2scan_rvv10_gap_without_spin_orbit_coupling_eV": 0.94, "spin_orbit_coupling_included": true, "bare_ionisation_energy_eV": 3.17, "bare_electron_affinity_eV": 2.03}, "fit": "4 cells of Ba₄As₂O(001) on 3 of Si₂CN₄(100), with [100] along [01-3], in 101.1 Å² and 231 atoms; the film is strained by −0.1% and −4.1% in the plane and +1.4% along its normal", "values": {"valence_offset_eV": 2.85, "conduction_offset_eV": -1.79, "work_of_separation_J_per_m2": 0.8, "shortest_distance_across_A": 2.42, "interface_dipole_eV": -1.67, "alignment": "straddling (type I), with the lower conduction edge in Ba₄As₂O and the higher valence edge in Ba₄As₂O"}, "standard_errors": {}, "definitions": {"valence_offset_eV": "The film's valence edge less the substrate's.", "conduction_offset_eV": "The film's conduction edge less the substrate's.", "work_of_separation_J_per_m2": "The energy to part the interface into two relaxed slabs, with the film still strained.", "shortest_distance_across_A": "The shortest distance between an atom of the substrate and one of the film.", "interface_dipole_eV": "How far joining raises the film's levels against the substrate's, from where a common vacuum level puts them."}, "search": ["the learned potential PET-MAD, with D3's dispersion, relaxed 32 placings, and has a work of separation of 0.86 J/m² for this one", "Si₂CN₄ ends, before relaxing and in one cell of its face, in SiN, CN₂ at 0.7 Å, SiN at 1.3 Å, SiN at 2.8 Å", "Ba₄As₂O ends, before relaxing and in one cell of its face, in Ba, As at 0.7 Å"], "other_endings": [], "bonding": "shortest distance across 2.42 Å (As–Si, the film's atom first); contacts within 1.17 times their covalent radii and 0.7 Å of both atoms' shortest: As–Si 2.0 per nm² at 2.42–2.44 Å, Ba–N 5.9 per nm² at 2.53–3.11 Å, Ba–C 2.0 per nm² at 2.94–3.12 Å, Ba–Si 2.0 per nm² at 3.29 Å", "structure": {"cell_A": [[7.253, 6.968, 0.0], [-7.253, 6.968, 0.0], [0.0, 0.0, 57.6]], "symbols": "N Si N C N Si N N Si N C N Si N N Si N C N Si N N Si N C N Si N N Si N C N Si N N Si N C N Si N N Si N C N Si N N Si N C N Si N N Si N C N Si N N Si N C N Si N N Si N C N Si N N Si N C N Si N N Si N C N Si N N Si N C N Si N N Si N C N Si N N Si N C N Si N N Si N C N Si N N Si N C N Si N N Si N C N Si N N Si N C N Si N N Si N C N Si N Ba As Ba Ba O As Ba Ba As Ba Ba O As Ba Ba As Ba Ba O As Ba Ba As Ba Ba O As Ba Ba As Ba Ba O As Ba Ba As Ba Ba O As Ba Ba As Ba Ba O As Ba Ba As Ba Ba O As Ba Ba As Ba Ba O As Ba Ba As Ba Ba O As Ba Ba As Ba Ba O As Ba Ba As Ba Ba O As Ba", "substrate_atoms": 147, "positions_from_the_learned_potential_A": [[1.68, 9.65, 7.06], [0.19, 9.3, 7.55], [-0.53, 7.8, 7.48], [-0.29, 6.6, 7.51], [-4.99, 5.42, 7.54], [2.4, 10.76, 8.07], [-0.75, 10.46, 8.35], [1.68, 10.71, 9.69], [0.0, 11.07, 9.81], [-0.27, 12.73, 9.99], [2.2, 6.93, 10.29], [2.19, 8.1, 10.58], [2.42, 9.76, 10.92], [-0.75, 10.16, 11.08], [1.68, 10.14, 12.43], [0.01, 9.78, 12.58], [-0.27, 8.16, 12.97], [-0.24, 6.97, 13.11], [-5.11, 5.77, 13.25], [2.42, 11.12, 13.63], [-0.74, 10.77, 13.79], [1.68, 10.77, 15.15], [0.01, 11.12, 15.31], [-0.27, 12.74, 15.69], [2.18, 6.97, 15.83], [2.14, 8.16, 15.97], [2.42, 9.78, 16.36], [-0.74, 10.14, 16.51], [1.68, 10.14, 17.87], [0.01, 9.78, 18.03], [-0.27, 8.16, 18.41], [-0.24, 6.97, 18.55], [-5.11, 5.77, 18.7], [2.42, 11.12, 19.08], [-0.74, 10.77, 19.23], [1.68, 10.76, 20.63], [0.04, 11.27, 20.7], [-0.14, 12.92, 20.94], [2.2, 7.01, 21.36], [2.15, 8.18, 21.64], [2.43, 9.84, 21.91], [-0.84, 10.52, 22.08], [1.66, 10.27, 23.43], [0.0, 9.96, 23.67], [-0.3, 8.28, 23.9], [-0.16, 7.09, 24.1], [-5.27, 5.92, 24.44], [2.42, 11.21, 24.72], [-0.87, 11.03, 24.64], [-3.15, 9.65, 7.06], [-4.64, 9.3, 7.55], [-5.37, 7.8, 7.48], [-5.12, 6.6, 7.51], [4.68, 5.42, 7.54], [-2.44, 10.76, 8.07], [1.66, 3.5, 8.35], [-3.16, 10.71, 9.69], [2.42, 4.1, 9.81], [2.15, 5.76, 9.99], [-2.63, 6.93, 10.29], [-2.65, 8.1, 10.58], [-2.41, 9.76, 10.92], [1.67, 3.19, 11.08], [-3.15, 10.14, 12.43], [2.42, 2.82, 12.58], [-5.11, 8.16, 12.97], [-5.08, 6.97, 13.11], [4.56, 5.77, 13.25], [-2.41, 11.12, 13.63], [1.68, 3.8, 13.79], [-3.15, 10.77, 15.15], [2.42, 4.15, 15.31], [2.14, 5.77, 15.69], [-2.66, 6.97, 15.83], [-2.69, 8.16, 15.97], [-2.41, 9.78, 16.36], [1.68, 3.17, 16.51], [-3.15, 10.14, 17.87], [2.42, 2.82, 18.03], [-5.11, 8.16, 18.41], [-5.08, 6.97, 18.55], [4.56, 5.77, 18.7], [-2.41, 11.12, 19.08], [1.68, 3.8, 19.23], [-3.17, 10.75, 20.55], [2.41, 4.19, 20.72], [2.18, 5.83, 21.11], [-2.48, 6.95, 21.17], [-2.27, 8.14, 21.24], [-2.38, 9.73, 21.65], [1.69, 3.17, 21.9], [-3.07, 10.19, 23.16], [2.51, 2.94, 23.38], [-4.82, 8.21, 23.78], [-4.98, 7.05, 24.06], [4.82, 6.06, 23.23], [-1.89, 11.45, 23.39], [1.98, 3.93, 24.58], [-0.73, 2.68, 7.06], [-2.22, 2.33, 7.55], [4.3, 7.8, 7.48], [4.55, 6.6, 7.51], [-0.15, 5.42, 7.54], [-0.02, 3.79, 8.07], [-3.17, 3.5, 8.35], [-0.74, 3.74, 9.69], [-2.42, 4.1, 9.81], [-2.69, 5.76, 9.99], [7.04, 6.93, 10.29], [-0.23, 1.13, 10.58], [0.0, 2.79, 10.92], [-3.16, 3.19, 11.08], [-0.74, 3.17, 12.43], [-2.41, 2.82, 12.58], [4.56, 8.16, 12.97], [4.59, 6.97, 13.11], [-0.27, 5.77, 13.25], [0.01, 4.15, 13.63], [-3.15, 3.8, 13.79], [-0.74, 3.8, 15.15], [-2.41, 4.15, 15.31], [-2.69, 5.77, 15.69], [7.01, 6.97, 15.83], [-0.27, 1.2, 15.97], [0.01, 2.82, 16.36], [-3.15, 3.17, 16.51], [-0.74, 3.17, 17.87], [-2.41, 2.82, 18.03], [4.56, 8.16, 18.41], [4.59, 6.97, 18.55], [-0.27, 5.77, 18.7], [0.01, 4.15, 19.08], [-3.15, 3.8, 19.23], [-0.74, 3.8, 20.63], [-2.42, 4.13, 20.74], [-2.7, 5.78, 21.12], [7.05, 7.1, 21.32], [-0.31, 1.26, 21.72], [0.0, 2.92, 21.92], [-3.13, 3.21, 22.0], [-0.67, 3.42, 23.47], [-2.38, 3.1, 23.57], [4.75, 8.35, 24.0], [4.82, 7.22, 23.6], [-0.01, 5.94, 24.44], [0.34, 4.21, 24.72], [-3.18, 4.02, 24.69], [0.88, 7.05, 50.54], [4.52, 7.04, 49.78], [2.7, 5.3, 47.51], [2.7, 8.79, 47.51], [0.89, 7.05, 47.97], [4.51, 7.04, 44.97], [0.89, 7.05, 44.28], [4.51, 7.05, 41.68], [0.89, 7.04, 40.99], [2.7, 8.79, 38.61], [2.7, 5.3, 38.61], [4.51, 7.05, 38.61], [0.88, 7.04, 36.22], [4.51, 7.05, 35.54], [0.88, 7.05, 32.93], [4.52, 7.04, 32.25], [2.51, 5.06, 29.6], [2.84, 8.64, 30.07], [0.92, 7.14, 29.38], [4.48, 6.78, 27.66], [1.31, 7.12, 26.67], [-2.74, 3.57, 50.54], [0.89, 3.55, 49.78], [-0.93, 1.82, 47.51], [-0.92, 5.3, 47.51], [-2.74, 3.56, 47.97], [0.88, 3.56, 44.97], [-2.74, 3.56, 44.28], [0.88, 3.56, 41.68], [-2.74, 3.56, 40.99], [-0.93, 5.3, 38.61], [-0.93, 1.82, 38.61], [0.89, 3.56, 38.61], [-2.74, 3.56, 36.22], [0.89, 3.56, 35.54], [-2.74, 3.56, 32.93], [0.89, 3.56, 32.25], [-0.69, 2.03, 29.76], [-1.11, 5.61, 29.77], [-2.72, 3.54, 29.83], [0.46, 3.73, 27.15], [-2.63, 3.08, 26.96], [-2.74, 10.54, 50.54], [0.89, 10.52, 49.78], [-0.93, 8.79, 47.51], [-0.92, 12.27, 47.51], [-2.74, 10.53, 47.97], [0.88, 10.53, 44.97], [-2.74, 10.53, 44.28], [0.88, 10.53, 41.68], [-2.74, 10.53, 40.99], [-0.93, 12.27, 38.61], [-0.93, 8.79, 38.61], [0.89, 10.53, 38.61], [-2.74, 10.53, 36.22], [0.89, 10.53, 35.54], [-2.74, 10.53, 32.93], [0.89, 10.53, 32.25], [-0.71, 9.15, 29.21], [-1.11, 12.42, 30.06], [-2.75, 10.5, 30.17], [1.41, 10.54, 26.88], [-3.12, 10.34, 26.19], [-6.37, 7.05, 50.54], [-2.74, 7.04, 49.78], [-4.55, 5.3, 47.51], [-4.55, 8.79, 47.51], [-6.36, 7.05, 47.97], [-2.74, 7.04, 44.97], [-6.37, 7.05, 44.28], [-2.74, 7.05, 41.68], [-6.36, 7.04, 40.99], [-4.55, 8.79, 38.61], [-4.55, 5.3, 38.61], [-2.74, 7.05, 38.61], [-6.37, 7.04, 36.22], [-2.74, 7.05, 35.54], [-6.37, 7.05, 32.93], [-2.74, 7.04, 32.25], [-4.64, 5.22, 29.5], [-4.36, 8.59, 29.96], [-6.44, 7.0, 29.33], [-2.76, 7.29, 27.61], [-6.81, 6.8, 26.61]], "relaxed_positions_A": [[1.68, 9.65, 7.06], [0.19, 9.3, 7.55], [-0.53, 7.8, 7.48], [-0.29, 6.6, 7.51], [-4.99, 5.42, 7.54], [2.4, 10.76, 8.07], [-0.75, 10.46, 8.35], [1.68, 10.71, 9.69], [0.0, 11.07, 9.81], [-0.27, 12.73, 9.99], [2.2, 6.93, 10.29], [2.19, 8.1, 10.58], [2.42, 9.76, 10.92], [-0.75, 10.16, 11.08], [1.68, 10.14, 12.43], [0.01, 9.78, 12.58], [-0.27, 8.16, 12.97], [-0.24, 6.97, 13.11], [-5.11, 5.77, 13.25], [2.42, 11.12, 13.63], [-0.74, 10.77, 13.79], [1.68, 10.77, 15.15], [0.01, 11.12, 15.31], [-0.27, 12.74, 15.69], [2.18, 6.97, 15.83], [2.14, 8.16, 15.97], [2.42, 9.78, 16.36], [-0.74, 10.14, 16.51], [1.68, 10.14, 17.87], [0.01, 9.78, 18.03], [-0.27, 8.16, 18.41], [-0.24, 6.97, 18.55], [-5.11, 5.77, 18.7], [2.42, 11.12, 19.08], [-0.74, 10.77, 19.23], [1.68, 10.76, 20.63], [0.04, 11.27, 20.72], [-0.14, 12.93, 20.9], [2.19, 7.01, 21.35], [2.15, 8.19, 21.64], [2.42, 9.85, 21.93], [-0.84, 10.53, 22.08], [1.66, 10.28, 23.43], [0.01, 9.96, 23.73], [-0.31, 8.29, 23.93], [-0.22, 7.09, 24.11], [-5.22, 5.92, 24.4], [2.43, 11.2, 24.76], [-0.87, 11.05, 24.66], [-3.15, 9.65, 7.06], [-4.64, 9.3, 7.55], [-5.37, 7.8, 7.48], [-5.12, 6.6, 7.51], [4.68, 5.42, 7.54], [-2.44, 10.76, 8.07], [1.66, 3.5, 8.35], [-3.16, 10.71, 9.69], [2.42, 4.1, 9.81], [2.15, 5.76, 9.99], [-2.63, 6.93, 10.29], [-2.65, 8.1, 10.58], [-2.41, 9.76, 10.92], [1.67, 3.19, 11.08], [-3.15, 10.14, 12.43], [2.42, 2.82, 12.58], [-5.11, 8.16, 12.97], [-5.08, 6.97, 13.11], [4.56, 5.77, 13.25], [-2.41, 11.12, 13.63], [1.68, 3.8, 13.79], [-3.15, 10.77, 15.15], [2.42, 4.15, 15.31], [2.14, 5.77, 15.69], [-2.66, 6.97, 15.83], [-2.69, 8.16, 15.97], [-2.41, 9.78, 16.36], [1.68, 3.17, 16.51], [-3.15, 10.14, 17.87], [2.42, 2.82, 18.03], [-5.11, 8.16, 18.41], [-5.08, 6.97, 18.55], [4.56, 5.77, 18.7], [-2.41, 11.12, 19.08], [1.68, 3.8, 19.23], [-3.18, 10.75, 20.55], [2.41, 4.19, 20.73], [2.17, 5.84, 21.07], [-2.47, 6.96, 21.16], [-2.24, 8.15, 21.21], [-2.38, 9.74, 21.67], [1.7, 3.16, 21.89], [-3.08, 10.19, 23.16], [2.5, 2.96, 23.41], [-4.89, 8.25, 23.86], [-4.99, 7.07, 24.09], [4.81, 6.05, 23.21], [-1.89, 11.45, 23.41], [1.98, 4.03, 24.54], [-0.73, 2.68, 7.06], [-2.22, 2.33, 7.55], [4.3, 7.8, 7.48], [4.55, 6.6, 7.51], [-0.15, 5.42, 7.54], [-0.02, 3.79, 8.07], [-3.17, 3.5, 8.35], [-0.74, 3.74, 9.69], [-2.42, 4.1, 9.81], [-2.69, 5.76, 9.99], [7.04, 6.93, 10.29], [-0.23, 1.13, 10.58], [0.0, 2.79, 10.92], [-3.16, 3.19, 11.08], [-0.74, 3.17, 12.43], [-2.41, 2.82, 12.58], [4.56, 8.16, 12.97], [4.59, 6.97, 13.11], [-0.27, 5.77, 13.25], [0.01, 4.15, 13.63], [-3.15, 3.8, 13.79], [-0.74, 3.8, 15.15], [-2.41, 4.15, 15.31], [-2.69, 5.77, 15.69], [7.01, 6.97, 15.83], [-0.27, 1.2, 15.97], [0.01, 2.82, 16.36], [-3.15, 3.17, 16.51], [-0.74, 3.17, 17.87], [-2.41, 2.82, 18.03], [4.56, 8.16, 18.41], [4.59, 6.97, 18.55], [-0.27, 5.77, 18.7], [0.01, 4.15, 19.08], [-3.15, 3.8, 19.23], [-0.74, 3.81, 20.62], [-2.42, 4.14, 20.76], [-2.7, 5.79, 21.09], [7.04, 7.11, 21.3], [-0.33, 1.26, 21.69], [0.01, 2.93, 21.93], [-3.13, 3.21, 22.0], [-0.66, 3.4, 23.47], [-2.38, 3.09, 23.58], [4.76, 8.34, 24.0], [4.82, 7.2, 23.6], [-0.09, 5.93, 24.43], [0.34, 4.23, 24.75], [-3.17, 3.98, 24.71], [0.86, 7.08, 50.52], [4.5, 7.07, 49.76], [2.68, 5.33, 47.48], [2.68, 8.81, 47.48], [0.87, 7.07, 47.95], [4.49, 7.07, 44.94], [0.87, 7.08, 44.26], [4.49, 7.07, 41.65], [0.87, 7.07, 40.97], [2.68, 8.82, 38.59], [2.68, 5.33, 38.59], [4.49, 7.08, 38.58], [0.86, 7.07, 36.2], [4.49, 7.08, 35.52], [0.87, 7.07, 32.91], [4.5, 7.07, 32.23], [2.53, 5.13, 29.64], [2.77, 8.71, 30.07], [0.89, 7.17, 29.34], [4.47, 6.73, 27.63], [1.23, 7.14, 26.68], [-2.76, 3.6, 50.52], [0.87, 3.58, 49.76], [-0.95, 1.85, 47.48], [-0.94, 5.33, 47.48], [-2.76, 3.59, 47.95], [0.86, 3.59, 44.94], [-2.76, 3.59, 44.26], [0.87, 3.59, 41.65], [-2.76, 3.59, 40.97], [-0.95, 5.33, 38.59], [-0.95, 1.85, 38.59], [0.87, 3.59, 38.58], [-2.76, 3.59, 36.2], [0.87, 3.59, 35.52], [-2.76, 3.59, 32.91], [0.87, 3.59, 32.23], [-0.74, 2.0, 29.82], [-1.11, 5.61, 29.72], [-2.74, 3.52, 29.76], [0.44, 3.75, 27.15], [-2.62, 2.96, 26.96], [-2.76, 10.57, 50.52], [0.87, 10.55, 49.76], [-0.95, 8.82, 47.48], [-0.94, 12.3, 47.48], [-2.76, 10.56, 47.95], [0.86, 10.56, 44.94], [-2.76, 10.56, 44.26], [0.87, 10.56, 41.65], [-2.76, 10.56, 40.97], [-0.95, 12.3, 38.59], [-0.95, 8.82, 38.59], [0.87, 10.56, 38.58], [-2.76, 10.56, 36.2], [0.87, 10.56, 35.52], [-2.76, 10.56, 32.91], [0.87, 10.56, 32.23], [-0.76, 9.18, 29.21], [-1.09, 12.44, 30.08], [-2.77, 10.53, 30.16], [1.45, 10.56, 26.88], [-3.19, 10.43, 26.25], [-6.39, 7.08, 50.52], [-2.76, 7.07, 49.76], [-4.57, 5.33, 47.48], [-4.57, 8.81, 47.48], [-6.38, 7.07, 47.95], [-2.76, 7.07, 44.94], [-6.39, 7.08, 44.26], [-2.76, 7.07, 41.65], [-6.38, 7.07, 40.97], [-4.57, 8.82, 38.59], [-4.57, 5.33, 38.59], [-2.76, 7.08, 38.58], [-6.39, 7.07, 36.2], [-2.76, 7.08, 35.52], [-6.39, 7.07, 32.91], [-2.76, 7.07, 32.23], [-4.59, 5.29, 29.42], [-4.4, 8.64, 29.95], [-6.46, 7.01, 29.29], [-2.76, 7.35, 27.58], [-6.8, 6.84, 26.62]], "largest_force_eV_per_A": 0.051}, "notes_on_the_results": {"warnings": ["The joined cell has rearranged, moving an atom of Si in Si₂CN₄ by 1.3 Å, and another search could end elsewhere."]}, "run_times": ["structure search with the learned potential PET-MAD and D3 (231 atoms): 969 s on 16 vCPUs (AMD EPYC).", "r²SCAN+rVV10 potentials and edges of a bulk crystal in our DFT code, 2 runs (7 to 14 atoms): 5 to 6 s each on 16 vCPUs (AMD EPYC).", "HSE06 band edges of a bulk crystal in our DFT code, 2 runs (7 to 14 atoms): 10 to 16 s each on 16 vCPUs (AMD EPYC).", "r²SCAN+rVV10 relaxation of a slab in our DFT code, 3 runs (84 to 231 atoms): 76 to 1,073 s each on 16 vCPUs (AMD EPYC).", "r²SCAN+rVV10 single point of a slab in our DFT code, 3 runs (84 to 231 atoms): 43 to 151 s each on 16 vCPUs (AMD EPYC, Intel Xeon)."]}